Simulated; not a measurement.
{"formula": "LaPtAgAl2", "space_group": "P4/nmm", "property": "orbital make-up of the electronic states", "method": {"name": "r²SCAN, with Löwdin's projections of the states", "program": "our DFT code", "known_error": "In our tests on 61 crystals, our DFT code and VASP agreed within 0.05 eV on a centre and 1 point on a share nine times in ten, but another choice of orbitals often changes a share by 10 to 60% of itself, and typically moves a centre by 0.1 eV, or by 0.3 for an early metal's d and 0.7 for a metal's p."}, "notes": ["Our DFT code projects the states on free atoms' orbitals, made orthogonal by Löwdin's method, and our own script averages over energy, so counts and shares are approximate.", "A shell's centre is the mean energy of the middle 80% of its filled states, over all its element's atoms, and its marks are the means around their 10% and 90% points. Its count includes its share of the bonds, so a formally empty shell has one too.", "Energies are from the Fermi level, and states are counted down to −12 eV, or −17 for La 5d and Al 3p. A shell may have gaps between its marks, so its centre is a mean and needn't be a level. Weight in a distant band can pull a mark far out, and the centre too.", "Densities of states are of both spins, and are converged to about 5%, except beside narrow peaks and in dips. Those at the Fermi level are averaged over about 0.1 eV, so beside a steep edge they take in its tail.", "The rest of the states lies in shells that aren't named, such as most elements' outer s, or in no orbital, as between the atoms. Most metals' empty p shells aren't projected on, so their neighbours' counts and shares take in part of that weight.", "The d shell of La is wide enough to take in part of the neighbours' states, so its weight in the filled states and at the Fermi level can be too high.", "The f shell of La is empty in the free atom, so its count is mixed in from other states, and its weight in the filled states and at the Fermi level depends much on the projection.", "These states are calculated without spin–orbit coupling, which would split Pt 5d."], "structure": {"origin_choice": 2, "cell": {"a": 4.391, "c": 10.593}, "sites": [["La", "2c", 0.25, 0.25, 0.2602], ["Pt", "2c", 0.25, 0.25, 0.6248], ["Ag", "2a", 0.75, 0.25, 0], ["Al", "2b", 0.75, 0.25, 0.5], ["Al", "2c", 0.25, 0.25, 0.8585]], "relaxed_in": "r²SCAN", "starting_structure": "a guess, made by putting other elements into another crystal's structure, and relaxing or resizing it with learned potentials"}, "values": {"filled_shells": {"La 5d": {"electrons_per_atom": 2.1, "centre_eV": -2.26, "lower_mark_eV": -6.1, "upper_mark_eV": -0.2}, "La 4f": {"electrons_per_atom": 0.2, "centre_eV": -1.81, "lower_mark_eV": -4.9, "upper_mark_eV": -0.2}, "Pt 5d": {"electrons_per_atom": 9.0, "centre_eV": -3.74, "lower_mark_eV": -5.0, "upper_mark_eV": -2.4}, "Ag 4d": {"electrons_per_atom": 9.7, "centre_eV": -5.26, "lower_mark_eV": -6.2, "upper_mark_eV": -4.4}, "Al 3p": {"electrons_per_atom": 2.2, "centre_eV": -2.69, "lower_mark_eV": -6.2, "upper_mark_eV": -0.3}}, "states_at_the_fermi_level_per_eV_per_atom": 0.61, "mean_states_per_eV_per_atom_in_ranges_from_the_fermi_level": {"−1.5 to 0 eV": 0.54, "−0.3 to 0 eV": 0.71, "0 to 0.3 eV": 0.55, "0 to 1.5 eV": 0.41}, "shares_at_the_fermi_level_percent": {"Al 3p": 44, "La 5d": 33, "Pt 5d": 8, "La 4f": 3, "Ag 4d": 3, "the rest": 11}, "states_at_the_fermi_level_per_eV_per_atom_of_its_element": {"La 5d": 1.0, "La 4f": 0.082, "Pt 5d": 0.24, "Ag 4d": 0.079, "Al 3p": 0.67}}, "ground_state": {"method": "r²SCAN", "program": "our DFT code", "energy_above_hull_meV_per_atom": 3, "magnetic_order": "none"}, "notes_on_the_results": {"notes": ["Within 1.5 eV of the Fermi level the density of states, per eV and atom and averaged over about 0.1 eV, is highest (0.86) at −0.35 eV. It stays above half of that from −0.97 to +0.62 eV. Within 1.5 eV of the Fermi level it is lowest (0.29) at the upper end of that range."]}, "run_times": {"this_property": ["Our DFT code, r²SCAN single point with density of states (10 atoms, 256 k-points, 1,575-point k-mesh for the density of states): 15 s on 16 vCPUs (AMD EPYC)."]}}